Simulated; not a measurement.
{"series": "Pairs of Mg on a site of Hf with a defect on a site of O in monoclinic HfO2, at the charge +2", "what_changes": "the partner", "about": "These values are gathered from the members' own records, and the series may have further members that aren't given here. A pair of members is compared in the methods that have both. The methods disagree on it if two put it in opposite orders, each by more than any stated margin, and it's otherwise too close to tell if one is within that margin. Signs are counted likewise. A percentage is null where the mean size is within the margin. Agreement between methods doesn't show that they're right.", "quantities": [{"quantity": "the relaxation volume with the Fermi level tied to the conduction band's edge, in Å³", "methods_and_checks": ["Plane-wave PAW DFT, from supercells' stresses, with each method on its own lattice. Against measurements, and as a share of their mean size, HSE06 missed the volumes of 12 dopants in Si, Ge, GaAs and diamond by 20% on average, the pressure shifts of 16 levels in Si, Ge, GaAs and InP by 19%, and the traceless dipoles of 6 defects in Si and diamond by 26%, with every clear sign right. Most of those levels' shifts are largely the band's own. No other host was checked, and so no oxide or nitride."], "members": [{"member": "C on a site of O", "HSE06": 1.7, "DD-r²SCAN": 2.8, "r²SCAN": 2.5}, {"member": "N on a site of O", "HSE06": 5.2, "DD-r²SCAN": 6.3, "r²SCAN": 6.0}, {"member": "S on a site of O", "HSE06": 7.5, "DD-r²SCAN": 8.6, "r²SCAN": 8.6}], "agreement": {"margin": 0.7, "all methods": {"on_each_member's_sign": {"agree": 3, "disagree": 0}, "on_each_pair's_order": {"agree": 3, "disagree": 0}}, "DD-r²SCAN against HSE06": {"on_each_member's_sign": {"agree": 3, "disagree": 0}, "on_each_pair's_order": {"agree": 3, "disagree": 0}, "mean_difference": 1.1, "mean_absolute_difference_as_percent_of_the_mean_size": 22.9, "mean_absolute_difference_in_changes_between_members_as_percent_of_their_mean_size": 0.0}, "r²SCAN against HSE06": {"on_each_member's_sign": {"agree": 3, "disagree": 0}, "on_each_pair's_order": {"agree": 3, "disagree": 0}, "mean_difference": 0.9, "mean_absolute_difference_as_percent_of_the_mean_size": 18.7, "mean_absolute_difference_in_changes_between_members_as_percent_of_their_mean_size": 5.2}}}]}